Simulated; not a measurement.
{"material": "P2₁/m V₂O₅(001) on C2/c SrSiO₃(10-1)", "family": "junctions of semiconductors and insulators", "design": {"substrate": "SrSiO3", "film": "V2O5", "fit": 1}, "method": "One abrupt interface between two stoichiometric slabs in vacuum, at 0 K, with the film strained to the substrate. Indices are on the axes of each space group's standard setting. Each crystal was relaxed beforehand in r²SCAN+rVV10 in VASP. The learned potential PET-MAD ranked its faces and endings, and with D3 chose the arrangement, and but for magnetic metals and some other magnets set the film's thinning and inner displacements and each slab's far face, which DFT holds as they are. r²SCAN+rVV10 in our DFT code (PAW, 480 eV, dipole correction) relaxed up to 6 Å on each side of the interface, and the same atoms of each slab alone, for up to three pairs of endings. The values are those of the pair with the highest work of separation less the cost of its two cuts, which is the potential's less what the bare slabs gain in DFT. Band edges are those of the unstrained bulk crystals in HSE06, plus any spin–orbit shift from r²SCAN in VASP, lined up by the atoms' potentials in each slab's middle, and followed to the interface along any field there.", "check_against_measurements": {"summary": "The valence offsets were compared with published measurements on 103 pairs, whatever face was measured, and the conduction offsets on 40, many of them derived from measured gaps. They were 0.91 and 0.93 eV off (root mean square). Half of the valence offsets were within 0.38 eV, but 19 missed by over 1 eV, and the worst by 3.9 eV. Sorted afterwards, those with a face that is said to be made neutral by a partly filled plane, or with a warning of a field, did no better than predicting no change, and those with a gap of over 6 eV were about 1.2 eV off. The work and the dipole are unchecked. About a fifth of the library was added after this comparison: most of its magnets, ordered alloys and semimetals, every crystal of over 24 atoms, and those with Pr, Nd or a noble gas.", "properties": {"valence offset": {"bar": "missed, with a mean error in a change of 0.92 eV, against a bar of 0.35 and 1.76 for predicting no change", "least_change_taken_as_resolved": "0.95 eV"}, "conduction offset": {"bar": "missed, with a mean error in a change of 0.70 eV, against a bar of 0.35 and 1.42 for predicting no change", "least_change_taken_as_resolved": "0.95 eV"}}}, "warnings": ["Only those faces of SrSiO₃ that have small cells were tried, so it may have one of lower energy.", "Nothing tests how far the two crystals would react in time, or whether this interface could be grown. Other faces, endings or oxygen contents can give very different values."], "caution": "Some of these results are doubtful; see the notes after them.", "substrate": {"formula": "SrSiO3", "space_group": "C2/c", "lattice_lengths_A": [12.29, 7.119, 10.878], "face": "(10-1)", "cells_in_the_ending": 1, "outer_planes_before_relaxing": "O₂, Sr₂ at 1.0 Å, Si₂O₂ at 1.5 Å, O₄ at 1.7 Å", "on_the_relaxed_bare_face": "each element's outermost atom lies at a depth of 0.0 Å for O, 1.0 Å for Sr and 1.2 Å for Si", "hse06_gap_eV": 6.46, "r2scan_rvv10_gap_without_spin_orbit_coupling_eV": 5.24, "spin_orbit_coupling_included": true, "bare_ionisation_energy_eV": 8.01, "bare_electron_affinity_eV": 1.55}, "film": {"formula": "V2O5", "space_group": "P2_1/m", "lattice_lengths_A": [6.248, 3.549, 6.996], "face": "(001)", "cells_in_the_ending": 1, "outer_planes_before_relaxing": "O, VO at 1.5 Å, O₂ at 2.2 Å, V at 2.8 Å", "on_the_relaxed_bare_face": "each element's outermost atom lies at a depth of 0.0 Å for O and 1.5 Å for V", "note": "The lattice lengths are the unstrained crystal's, and the bare levels the strained film's.", "hse06_gap_eV": 2.83, "r2scan_rvv10_gap_without_spin_orbit_coupling_eV": 1.75, "spin_orbit_coupling_included": false, "bare_ionisation_energy_eV": 9.78, "bare_electron_affinity_eV": 6.95}, "fit": "4 cells of V₂O₅(001) on 1 of SrSiO₃(10-1), with [010] along [010], in 93.2 Å² and 288 atoms; the film is strained by +4.8% and +0.3% in the plane and −0.1% along its normal", "values": {"valence_offset_eV": -1.26, "conduction_offset_eV": -4.89, "work_of_separation_J_per_m2": 0.37, "shortest_distance_across_A": 2.63, "interface_dipole_eV": 0.51, "alignment": "staggered (type II), with the lower conduction edge in V₂O₅ and the higher valence edge in SrSiO₃"}, "standard_errors": {}, "definitions": {"valence_offset_eV": "The film's valence edge less the substrate's.", "conduction_offset_eV": "The film's conduction edge less the substrate's.", "work_of_separation_J_per_m2": "The energy to part the interface into two relaxed slabs, with the film still strained.", "shortest_distance_across_A": "The shortest distance between an atom of the substrate and one of the film.", "interface_dipole_eV": "How far joining raises the film's levels against the substrate's, from where a common vacuum level puts them."}, "search": ["the learned potential PET-MAD, with D3's dispersion, relaxed 32 placings, and has a work of separation of 0.54 J/m² for this one", "SrSiO₃ ends, before relaxing and in one cell of its face, in O₂, Sr₂ at 1.0 Å, Si₂O₂ at 1.5 Å, O₄ at 1.7 Å", "V₂O₅ ends, before relaxing and in one cell of its face, in O, VO at 1.5 Å, O₂ at 2.2 Å, V at 2.8 Å"], "other_endings": [], "bonding": "shortest distance across 2.63 Å (O–Sr, the film's atom first); contacts within 1.17 times their covalent radii and 0.7 Å of both atoms' shortest: O–Sr 4.3 per nm² at 2.63–2.76 Å", "structure": {"cell_A": [[7.119, 0.0, 0.0], [0.0, 13.089, 0.0], [0.0, 0.0, 56.0]], "symbols": "O O Sr Sr Si Si O O O O O O Sr Sr Si Si O O O O O O O O Si Si Sr Sr O O O O Sr Sr Si Si O O O O O O Sr Sr Si Si O O O O O O O O Si Si Sr Sr O O O O Sr Sr Si Si O O O O O O Sr Sr Si Si O O O O O O O O Si Si Sr Sr O O O O Sr Sr Si Si O O O O O O Sr Sr Si Si O O O O O O O O Si Si Sr Sr O O O O V O O V O O V O O V O O O O V O O V O O V O O V O O O O V O O V O O V O O V O O O O V O O V O O V O O V O O O O V O O V O O V O O V O O O O V O O V O O V O O V O O O O V O O V O O V O O V O O O O V O O V O O V O O V O O O O V O O V O O V O O V O O O O V O O V O O V O O V O O O O V O O V O O V O O V O O O O V O O V O O V O O V O O", "substrate_atoms": 120, "positions_from_the_learned_potential_A": [[2.65, 4.01, 7.61], [0.9, 10.55, 7.61], [1.97, 8.63, 8.6], [1.6, 2.08, 8.6], [3.2, 4.84, 8.83], [0.36, 11.38, 8.82], [5.82, 11.33, 9.05], [4.86, 4.78, 9.05], [6.6, 2.72, 9.29], [4.08, 9.27, 9.29], [2.85, 6.38, 9.16], [0.72, 12.92, 9.15], [5.45, 0.61, 10.17], [5.22, 7.15, 10.17], [4.81, 10.46, 10.03], [5.87, 3.92, 10.03], [0.96, 10.53, 10.18], [2.6, 3.99, 10.18], [0.64, 8.01, 10.78], [2.92, 1.47, 10.78], [4.05, 11.57, 10.9], [6.63, 5.03, 10.9], [4.9, 3.1, 11.14], [5.78, 9.64, 11.14], [0.3, 9.5, 11.29], [3.26, 2.95, 11.3], [1.66, 5.89, 11.6], [1.9, 12.43, 11.6], [6.48, 0.15, 12.26], [4.2, 6.7, 12.26], [0.67, 10.09, 12.72], [2.89, 3.55, 12.72], [5.4, 4.48, 13.31], [5.28, 11.02, 13.31], [6.82, 0.88, 13.64], [3.86, 7.42, 13.64], [2.21, 7.3, 13.82], [1.35, 0.75, 13.82], [3.1, 11.91, 13.98], [0.46, 5.36, 13.98], [6.44, 2.38, 14.01], [4.24, 8.92, 14.01], [1.78, 9.74, 14.86], [1.78, 3.2, 14.86], [1.19, 6.47, 14.86], [2.37, 13.02, 14.86], [4.5, 6.47, 14.86], [6.18, 13.02, 14.86], [4.24, 4.02, 15.7], [6.44, 10.56, 15.7], [0.46, 7.58, 15.73], [3.1, 1.03, 15.73], [1.35, 12.19, 15.89], [2.21, 5.64, 15.89], [3.86, 5.52, 16.07], [6.82, 12.07, 16.07], [5.28, 1.92, 16.4], [5.4, 8.46, 16.4], [2.9, 9.34, 17.01], [0.66, 2.79, 17.01], [4.22, 6.25, 17.45], [6.46, 12.8, 17.45], [1.84, 0.58, 18.06], [1.72, 7.13, 18.06], [3.26, 10.07, 18.39], [0.3, 3.52, 18.39], [5.77, 3.4, 18.57], [4.91, 9.95, 18.57], [6.66, 8.01, 18.73], [4.02, 1.47, 18.73], [2.88, 11.57, 18.77], [0.68, 5.03, 18.77], [5.34, 5.85, 19.61], [5.34, 12.39, 19.61], [4.75, 2.57, 19.61], [5.93, 9.12, 19.61], [0.94, 2.57, 19.61], [2.62, 9.12, 19.61], [0.68, 0.12, 20.45], [2.88, 6.67, 20.45], [4.02, 3.68, 20.48], [6.66, 10.23, 20.48], [4.91, 8.29, 20.64], [5.77, 1.75, 20.64], [0.3, 1.62, 20.83], [3.26, 8.17, 20.83], [1.72, 11.11, 21.22], [1.84, 4.57, 21.22], [6.47, 5.55, 21.72], [4.21, 12.09, 21.72], [0.66, 2.35, 22.19], [2.9, 8.89, 22.19], [5.46, 9.73, 22.88], [5.22, 3.18, 22.88], [6.82, 6.16, 23.15], [3.86, 12.7, 23.15], [2.22, 12.53, 23.32], [1.34, 5.98, 23.32], [3.02, 4.03, 23.55], [0.54, 10.57, 23.55], [6.5, 7.65, 23.63], [4.18, 1.1, 23.63], [1.64, 1.91, 24.38], [1.91, 8.45, 24.37], [1.25, 11.71, 24.43], [2.3, 5.16, 24.43], [4.54, 11.68, 24.26], [6.14, 5.14, 24.26], [4.28, 9.26, 25.12], [6.39, 2.72, 25.13], [0.46, 12.88, 25.12], [3.1, 6.34, 25.13], [1.27, 4.34, 25.43], [2.29, 10.88, 25.42], [3.96, 10.78, 25.57], [6.72, 4.23, 25.57], [5.18, 7.07, 25.94], [5.5, 0.52, 25.95], [4.58, 11.5, 26.82], [6.1, 4.96, 26.82], [5.35, 5.4, 48.39], [5.34, 9.72, 47.04], [5.35, 4.96, 46.9], [3.56, 5.12, 46.27], [5.34, 7.1, 46.27], [5.34, 8.59, 45.66], [3.56, 8.92, 45.25], [5.34, 4.51, 44.67], [3.56, 4.85, 44.27], [3.56, 6.34, 43.68], [5.34, 8.31, 43.64], [3.56, 8.47, 43.02], [3.56, 3.7, 42.91], [5.34, 5.45, 41.46], [3.57, 8.09, 41.51], [5.34, 9.84, 40.06], [5.34, 5.07, 39.93], [3.57, 5.24, 39.31], [5.35, 7.25, 39.34], [5.35, 8.7, 38.67], [3.56, 9.02, 38.24], [5.34, 4.56, 37.73], [3.56, 4.88, 37.3], [3.57, 6.33, 36.64], [5.35, 8.34, 36.67], [3.57, 8.5, 36.04], [3.56, 3.74, 35.92], [5.34, 5.49, 34.47], [3.57, 8.12, 34.51], [5.33, 9.85, 33.08], [5.35, 5.1, 32.96], [3.57, 5.25, 32.34], [5.35, 7.22, 32.29], [5.33, 8.72, 31.72], [3.54, 9.02, 31.29], [5.35, 4.62, 30.71], [3.56, 4.98, 30.35], [3.57, 6.47, 29.76], [5.34, 8.49, 29.7], [3.53, 8.65, 29.15], [3.54, 3.86, 28.93], [3.52, 8.12, 27.65], [5.35, 11.94, 48.39], [5.34, 3.17, 47.04], [5.35, 11.51, 46.9], [3.56, 11.66, 46.27], [5.34, 0.56, 46.27], [5.34, 2.05, 45.66], [3.56, 2.38, 45.25], [5.34, 11.05, 44.67], [3.56, 11.39, 44.27], [3.56, 12.88, 43.68], [5.34, 1.77, 43.64], [3.56, 1.92, 43.02], [3.56, 10.24, 42.91], [5.34, 12.0, 41.46], [3.57, 1.54, 41.51], [5.34, 3.29, 40.06], [5.34, 11.62, 39.93], [3.57, 11.79, 39.31], [5.35, 0.71, 39.34], [5.35, 2.16, 38.67], [3.56, 2.47, 38.24], [5.34, 11.11, 37.73], [3.56, 11.42, 37.3], [3.57, 12.87, 36.64], [5.35, 1.79, 36.67], [3.57, 1.96, 36.04], [3.56, 10.28, 35.92], [5.34, 12.04, 34.47], [3.57, 1.58, 34.51], [5.36, 3.31, 33.08], [5.33, 11.65, 32.96], [3.56, 11.79, 32.33], [5.33, 0.67, 32.29], [5.34, 2.17, 31.72], [3.57, 2.52, 31.29], [5.33, 11.17, 30.71], [3.57, 11.54, 30.34], [3.58, 13.01, 29.71], [5.35, 1.94, 29.7], [3.58, 2.12, 29.09], [3.49, 10.39, 28.96], [3.6, 1.66, 27.56], [1.79, 5.4, 48.39], [1.78, 9.72, 47.04], [1.79, 4.96, 46.9], [0.0, 5.12, 46.27], [1.78, 7.1, 46.27], [1.78, 8.59, 45.66], [0.0, 8.92, 45.25], [1.78, 4.51, 44.67], [7.11, 4.85, 44.27], [0.0, 6.34, 43.68], [1.78, 8.31, 43.64], [0.01, 8.47, 43.02], [0.01, 3.7, 42.91], [1.78, 5.45, 41.46], [0.01, 8.09, 41.51], [1.78, 9.84, 40.06], [1.78, 5.07, 39.93], [0.01, 5.24, 39.31], [1.79, 7.25, 39.34], [1.79, 8.7, 38.67], [0.0, 9.02, 38.24], [1.79, 4.56, 37.73], [0.0, 4.88, 37.3], [0.01, 6.33, 36.64], [1.79, 8.34, 36.67], [0.01, 8.5, 36.04], [0.01, 3.74, 35.92], [1.78, 5.49, 34.47], [0.01, 8.12, 34.51], [1.78, 9.85, 33.08], [1.79, 5.1, 32.96], [0.0, 5.25, 32.33], [1.76, 7.21, 32.31], [1.76, 8.71, 31.73], [7.11, 9.07, 31.29], [1.79, 4.66, 30.73], [7.11, 5.0, 30.34], [7.1, 6.47, 29.71], [1.75, 8.45, 29.72], [7.1, 8.66, 29.09], [0.08, 3.84, 28.96], [7.08, 8.2, 27.56], [1.79, 11.94, 48.39], [1.78, 3.17, 47.04], [1.79, 11.51, 46.9], [0.0, 11.66, 46.27], [1.78, 0.56, 46.27], [1.78, 2.05, 45.66], [0.0, 2.38, 45.25], [1.78, 11.05, 44.67], [7.11, 11.39, 44.27], [0.0, 12.88, 43.68], [1.78, 1.77, 43.64], [0.01, 1.92, 43.02], [0.01, 10.24, 42.91], [1.78, 12.0, 41.46], [0.01, 1.54, 41.51], [1.78, 3.29, 40.06], [1.78, 11.62, 39.93], [0.01, 11.79, 39.31], [1.79, 0.71, 39.34], [1.79, 2.16, 38.67], [0.0, 2.47, 38.24], [1.79, 11.11, 37.73], [0.0, 11.42, 37.3], [0.01, 12.87, 36.64], [1.79, 1.79, 36.67], [0.01, 1.96, 36.04], [0.01, 10.28, 35.92], [1.78, 12.04, 34.47], [0.01, 1.58, 34.51], [1.79, 3.31, 33.08], [1.78, 11.64, 32.96], [7.11, 11.79, 32.34], [1.8, 0.67, 32.31], [1.79, 2.16, 31.73], [0.02, 2.48, 31.29], [1.77, 11.2, 30.73], [0.01, 11.53, 30.35], [7.11, 13.01, 29.76], [1.82, 1.9, 29.72], [0.04, 2.11, 29.14], [0.02, 10.4, 28.93], [0.05, 1.58, 27.65]], "relaxed_positions_A": [[2.65, 4.01, 7.61], [0.9, 10.55, 7.61], [1.97, 8.63, 8.6], [1.6, 2.08, 8.6], [3.2, 4.84, 8.83], [0.36, 11.38, 8.82], [5.82, 11.33, 9.05], [4.86, 4.78, 9.05], [6.6, 2.72, 9.29], [4.08, 9.27, 9.29], [2.85, 6.38, 9.16], [0.72, 12.92, 9.15], [5.45, 0.61, 10.17], [5.22, 7.15, 10.17], [4.81, 10.46, 10.03], [5.87, 3.92, 10.03], [0.96, 10.53, 10.18], [2.6, 3.99, 10.18], [0.64, 8.01, 10.78], [2.92, 1.47, 10.78], [4.05, 11.57, 10.9], [6.63, 5.03, 10.9], [4.9, 3.1, 11.14], [5.78, 9.64, 11.14], [0.3, 9.5, 11.29], [3.26, 2.95, 11.3], [1.66, 5.89, 11.6], [1.9, 12.43, 11.6], [6.48, 0.15, 12.26], [4.2, 6.7, 12.26], [0.67, 10.09, 12.72], [2.89, 3.55, 12.72], [5.4, 4.48, 13.31], [5.28, 11.02, 13.31], [6.82, 0.88, 13.64], [3.86, 7.42, 13.64], [2.21, 7.3, 13.82], [1.35, 0.75, 13.82], [3.1, 11.91, 13.98], [0.46, 5.36, 13.98], [6.44, 2.38, 14.01], [4.24, 8.92, 14.01], [1.78, 9.74, 14.86], [1.78, 3.2, 14.86], [1.19, 6.47, 14.86], [2.37, 13.02, 14.86], [4.5, 6.47, 14.86], [6.18, 13.02, 14.86], [4.24, 4.02, 15.7], [6.44, 10.56, 15.7], [0.46, 7.58, 15.73], [3.1, 1.03, 15.73], [1.35, 12.19, 15.89], [2.21, 5.64, 15.89], [3.86, 5.52, 16.07], [6.82, 12.07, 16.07], [5.28, 1.92, 16.4], [5.4, 8.46, 16.4], [2.9, 9.34, 17.01], [0.66, 2.79, 17.01], [4.22, 6.25, 17.45], [6.46, 12.8, 17.45], [1.84, 0.58, 18.06], [1.72, 7.13, 18.06], [3.26, 10.07, 18.39], [0.3, 3.52, 18.39], [5.77, 3.4, 18.57], [4.91, 9.95, 18.57], [6.66, 8.01, 18.73], [4.02, 1.47, 18.73], [2.88, 11.57, 18.77], [0.68, 5.03, 18.77], [5.34, 5.85, 19.61], [5.34, 12.39, 19.61], [4.75, 2.57, 19.61], [5.93, 9.12, 19.61], [0.94, 2.57, 19.61], [2.62, 9.12, 19.61], [0.68, 0.12, 20.45], [2.88, 6.67, 20.45], [4.02, 3.68, 20.48], [6.66, 10.23, 20.48], [4.91, 8.29, 20.64], [5.77, 1.75, 20.64], [0.3, 1.62, 20.83], [3.26, 8.17, 20.83], [1.72, 11.12, 21.17], [1.84, 4.57, 21.17], [6.46, 5.52, 21.72], [4.22, 12.06, 21.72], [0.65, 2.35, 22.2], [2.91, 8.9, 22.2], [5.47, 9.74, 22.83], [5.21, 3.2, 22.83], [6.82, 6.15, 23.14], [3.86, 12.7, 23.14], [2.22, 12.52, 23.32], [1.34, 5.97, 23.32], [3.04, 4.03, 23.57], [0.52, 10.57, 23.57], [6.5, 7.64, 23.62], [4.18, 1.1, 23.62], [1.67, 1.91, 24.33], [1.89, 8.46, 24.33], [1.25, 11.71, 24.43], [2.3, 5.16, 24.43], [4.54, 11.69, 24.26], [6.14, 5.15, 24.26], [4.29, 9.27, 25.13], [6.39, 2.72, 25.13], [0.49, 12.9, 25.15], [3.07, 6.35, 25.15], [1.26, 4.35, 25.43], [2.3, 10.89, 25.43], [3.96, 10.78, 25.56], [6.72, 4.24, 25.56], [5.18, 7.07, 25.87], [5.5, 0.52, 25.87], [4.58, 11.52, 26.82], [6.1, 4.97, 26.82], [5.34, 5.43, 48.39], [5.34, 9.75, 47.03], [5.34, 4.99, 46.89], [3.56, 5.15, 46.27], [5.33, 7.13, 46.26], [5.33, 8.62, 45.66], [3.56, 8.95, 45.25], [5.34, 4.54, 44.67], [3.55, 4.87, 44.27], [3.56, 6.37, 43.68], [5.34, 8.34, 43.64], [3.56, 8.5, 43.02], [3.56, 3.73, 42.9], [5.34, 5.48, 41.46], [3.56, 8.11, 41.5], [5.34, 9.86, 40.06], [5.34, 5.1, 39.93], [3.56, 5.27, 39.3], [5.34, 7.28, 39.33], [5.34, 8.73, 38.67], [3.56, 9.04, 38.24], [5.34, 4.59, 37.73], [3.56, 4.9, 37.3], [3.56, 6.35, 36.64], [5.34, 8.37, 36.66], [3.56, 8.53, 36.04], [3.56, 3.77, 35.91], [5.34, 5.52, 34.46], [3.56, 8.15, 34.51], [5.33, 9.86, 33.08], [5.35, 5.13, 32.95], [3.57, 5.25, 32.34], [5.35, 7.22, 32.31], [5.34, 8.73, 31.74], [3.55, 9.03, 31.29], [5.35, 4.61, 30.73], [3.56, 4.96, 30.33], [3.57, 6.46, 29.75], [5.33, 8.47, 29.72], [3.53, 8.61, 29.15], [3.55, 3.83, 28.94], [3.54, 8.11, 27.65], [5.34, 11.97, 48.39], [5.34, 3.2, 47.03], [5.34, 11.53, 46.89], [3.56, 11.69, 46.27], [5.33, 0.58, 46.26], [5.33, 2.07, 45.66], [3.56, 2.41, 45.25], [5.34, 11.08, 44.67], [3.55, 11.42, 44.27], [3.56, 12.91, 43.68], [5.34, 1.79, 43.64], [3.56, 1.95, 43.02], [3.56, 10.27, 42.9], [5.34, 12.03, 41.46], [3.56, 1.57, 41.5], [5.34, 3.32, 40.06], [5.34, 11.65, 39.93], [3.56, 11.81, 39.3], [5.34, 0.74, 39.33], [5.34, 2.19, 38.67], [3.56, 2.5, 38.24], [5.34, 11.14, 37.73], [3.56, 11.45, 37.3], [3.56, 12.9, 36.64], [5.34, 1.82, 36.66], [3.56, 1.99, 36.04], [3.56, 10.31, 35.91], [5.34, 12.07, 34.46], [3.56, 1.61, 34.51], [5.35, 3.32, 33.08], [5.33, 11.68, 32.95], [3.56, 11.8, 32.34], [5.33, 0.68, 32.31], [5.34, 2.18, 31.74], [3.57, 2.53, 31.29], [5.33, 11.16, 30.73], [3.57, 11.52, 30.32], [3.58, 13.01, 29.72], [5.35, 1.92, 29.72], [3.58, 2.07, 29.1], [3.49, 10.36, 28.97], [3.62, 1.62, 27.57], [1.78, 5.43, 48.39], [1.78, 9.75, 47.03], [1.78, 4.99, 46.89], [-0.0, 5.15, 46.27], [1.77, 7.13, 46.26], [1.77, 8.62, 45.66], [-0.0, 8.95, 45.25], [1.78, 4.54, 44.67], [7.11, 4.87, 44.27], [-0.0, 6.37, 43.68], [1.78, 8.34, 43.64], [0.0, 8.5, 43.02], [0.0, 3.73, 42.9], [1.78, 5.48, 41.46], [0.0, 8.11, 41.5], [1.78, 9.86, 40.06], [1.78, 5.1, 39.93], [0.0, 5.27, 39.3], [1.78, 7.28, 39.33], [1.78, 8.73, 38.67], [-0.0, 9.04, 38.24], [1.78, 4.59, 37.73], [-0.0, 4.9, 37.3], [0.0, 6.35, 36.64], [1.78, 8.37, 36.66], [0.0, 8.53, 36.04], [0.0, 3.77, 35.91], [1.78, 5.52, 34.46], [0.0, 8.15, 34.51], [1.77, 9.87, 33.08], [1.79, 5.13, 32.95], [0.0, 5.25, 32.34], [1.76, 7.22, 32.32], [1.76, 8.72, 31.74], [7.11, 9.07, 31.29], [1.79, 4.64, 30.75], [7.11, 4.98, 30.32], [7.11, 6.46, 29.72], [1.75, 8.43, 29.72], [7.1, 8.61, 29.1], [0.07, 3.82, 28.97], [7.06, 8.16, 27.57], [1.78, 11.97, 48.39], [1.78, 3.2, 47.03], [1.78, 11.53, 46.89], [-0.0, 11.69, 46.27], [1.77, 0.58, 46.26], [1.77, 2.07, 45.66], [-0.0, 2.41, 45.25], [1.78, 11.08, 44.67], [7.11, 11.42, 44.27], [-0.0, 12.91, 43.68], [1.78, 1.79, 43.64], [0.0, 1.95, 43.02], [0.0, 10.27, 42.9], [1.78, 12.03, 41.46], [0.0, 1.57, 41.5], [1.78, 3.32, 40.06], [1.78, 11.65, 39.93], [0.0, 11.81, 39.3], [1.78, 0.74, 39.33], [1.78, 2.19, 38.67], [-0.0, 2.5, 38.24], [1.78, 11.14, 37.73], [-0.0, 11.45, 37.3], [0.0, 12.9, 36.64], [1.78, 1.82, 36.66], [0.0, 1.99, 36.04], [0.0, 10.31, 35.91], [1.78, 12.07, 34.46], [0.0, 1.61, 34.51], [1.79, 3.32, 33.08], [1.78, 11.67, 32.95], [7.11, 11.8, 32.34], [1.8, 0.67, 32.32], [1.8, 2.18, 31.74], [0.02, 2.48, 31.29], [1.77, 11.19, 30.75], [0.01, 11.51, 30.33], [7.11, 13.0, 29.75], [1.81, 1.89, 29.72], [0.03, 2.06, 29.15], [0.01, 10.38, 28.94], [0.02, 1.57, 27.65]], "largest_force_eV_per_A": 0.012}, "notes_on_the_results": {"warnings": ["The slab of SrSiO₃ carries a field, by which its levels are put 0.24 eV higher at the interface than in its middle. The values are less sure for that.", "The joined cell has next to no gap in r²SCAN, so the offsets depend on how the states there are filled.", "In the joined cell, through much of the slab of V₂O₅, some distances between neighbours have changed by about 0.3 Å beyond any strain, so it may no longer have the structure that is named."]}, "run_times": ["structure search with the learned potential PET-MAD and D3 (288 atoms): 684 s on 16 vCPUs (Intel Xeon).", "r²SCAN+rVV10 potentials and edges of a bulk crystal in our DFT code, 2 runs (14 to 30 atoms): 6 to 16 s each on 16 vCPUs (AMD EPYC).", "HSE06 band edges of a bulk crystal in our DFT code (30 atoms): 9 s on 60 vCPUs (AMD EPYC).", "HSE06 band edges of a bulk crystal in our DFT code (14 atoms): 11 s on 16 vCPUs (AMD EPYC).", "r²SCAN+rVV10 relaxation of a slab in our DFT code, 3 runs (120 to 288 atoms): 121 to 799 s each on 16 vCPUs (AMD EPYC, Intel Xeon).", "r²SCAN+rVV10 single point of a slab in our DFT code (288 atoms): 458 s on 60 vCPUs (AMD EPYC).", "r²SCAN+rVV10 single point of a slab in our DFT code, 2 runs (120 to 168 atoms): 95 to 158 s each on 16 vCPUs (AMD EPYC, Intel Xeon)."]}